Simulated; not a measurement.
{"formula": "CsTcF5", "space_group": "Pmc2_1", "property": "effective masses", "method": {"name": "r²SCAN without spin–orbit coupling or phonons, as the bare bands' conductivity masses, averaged over each edge's carriers at 300 K", "program": "The DFT code and BoltzTraP2 26.3.1"}, "notes": ["A carrier's mass is the harmonic mean over directions.", "The distance to the next band is the least at one k-point, among the states within 0.1 eV of the edge.", "The moments are held in their order, which a real crystal may have lost at 300 K. Another order, even of nearly the same energy, can halve or double a heavy mass.", "Values are capped at 50 mₑ. A heavier mass is only rough, and the interpolation's noise can make it far too light.", "Coordinates of k are in the reciprocal axes of the conventional cell.", "The remaining notes are on the crystal's structure and ground state.", "r²SCAN can choose the wrong magnetic order, or give one to a crystal that really has none."], "caution": "Some of these results are doubtful; see the notes after them.", "structure": {"cell": {"a": 5.689, "b": 8.308, "c": 11.002}, "sites": [["Cs", "2a", 0, 0.1076, 0], ["Cs", "2b", 0.5, 0.3367, 0.334], ["Tc", "2a", 0, 0.432, 0.615], ["Tc", "2b", 0.5, 0.1473, 0.7285], ["F", "2a", 0, 0.2531, 0.5052], ["F", "2a", 0, 0.394, 0.2307], ["F", "2b", 0.5, 0.1271, 0.5549], ["F", "2b", 0.5, 0.1802, 0.9006], ["F", "4c", 0.2382, 0.4627, 0.0263], ["F", "4c", 0.2506, 0.3225, 0.7188], ["F", "4c", 0.2616, 0.0108, 0.2429]], "relaxed_in": "r²SCAN", "starting_structure": "a guess, made by putting other elements into another crystal's structure, and relaxing or resizing it with learned potentials"}, "values": {"electron_mass_mₑ": "over 50", "electron_masses_by_direction_mₑ": {"along a": 27, "along b": "over 50", "along c": "over 50"}, "electron_density_of_states_mass_mₑ": 19, "effective_density_of_conduction_states_at_300_K_per_cm3": 2e+21, "conduction_bottom_at": "zone-boundary point k = (0, 0, 0.5)", "distance_to_the_next_conduction_band_of_its_spin_eV": 0.06, "hole_mass_mₑ": "over 50", "hole_masses_by_direction_mₑ": {"along a": "over 50", "along b": "over 50", "along c": "over 50"}, "hole_density_of_states_mass_mₑ": 41, "effective_density_of_valence_states_at_300_K_per_cm3": 6.6e+21, "valence_top_at": "zone-boundary point k = (0, 0.5, 0)", "distance_to_the_next_valence_band_of_its_spin_eV": 0.0}, "ground_state": {"method": "r²SCAN", "program": "dft", "energy_above_hull_meV_per_atom": 0, "magnetic_order": "antiferromagnetic"}, "notes_on_the_results": {"notes": ["The conduction band comes within 0.02 eV of its bottom at the zone-boundary point k = (0, 0.5, 0) too.", "Electrons, whose edge lies at the zone-boundary point k = (0, 0, 0.5): 26.9 mₑ along a, 20000 along b and over 100000 along c, with a harmonic mean of 81. Their band comes within 0.02 eV of that edge at the zone-boundary point k = (0, 0.5, 0), where the gap counts as direct. Their density-of-states mass, with all bands and valleys, is 18.8 mₑ. At the edge's own wavevector, the next band of its spin lies 0.07 eV higher. Among the states within 0.1 eV of the edge, that vertical distance falls to about 0.06 eV.", "Holes, whose edge lies at the zone-boundary point k = (0, 0.5, 0): 300 mₑ along a, 880 along b and 1400 along c, with a harmonic mean of 580. Their density-of-states mass, with all bands and valleys, is 41.2 mₑ. At the edge's own wavevector, the next band of its spin lies 0.01 eV lower. Among the states within 0.1 eV of the edge, that vertical distance falls to zero.", "HSE06 puts the conduction bottom at zone-boundary point k = (0, 0.5, 0.5), so the electrons' masses may differ from these.", "HSE06 puts the valence top at zone-boundary point k = (0, 0.5, 0.5), so the holes' masses may differ from these.", "The remaining notes are on the crystal's structure and ground state.", "The crystal's relaxation moved far from the starting structure.", "Learned potentials relaxed some other structures of this formula and put them higher, and DFT didn't calculate them, so one may still be lower.", "Without a U, the gap in r²SCAN of a compound with moments on an open d shell can be several times too narrow."], "on_the_method": {"known_error": "We have no test on magnets or on bands as narrow as its electrons' and holes', whose masses depend strongly on the functional, and whose real carriers often hop as small polarons."}}, "run_times": {"this_property": ["r²SCAN single point with band energies, 4 runs (28 atoms, 90 k-points, spin-polarised): from 71 s (bands at 33 k-points) to 5.2 min (bands at 320 k-points) on 16 vCPUs (Intel Xeon), summing to 13 min.", "BoltzTraP2, band interpolation and Boltzmann transport (28 atoms, 24 bands, 33 irreducible k-points): 6 s on 4 vCPUs (AMD EPYC).", "Together these used 3.4 vCPU-hours."]}}